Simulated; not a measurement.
{"formula": "Ba2RuOF6", "space_group": "Cc", "property": "lattice thermal conductivity", "of": {"temperature_K": 300}, "method": {"name": "the phonons' Boltzmann equation with three-phonon, four-phonon and isotope scattering, and wave-like tunnelling between branches, on forces from r²SCAN", "program": "The DFT code, phono3py 4.13 and FourPhonon 1.3, with our own scripts for the force constants", "known_error": "Our test against measurement left out runs that failed such a check."}, "notes": ["The crystal is taken as perfectly ordered, and any mixing of its elements on one kind of site, as in a solid solution, would usually lower the conductivity, and greatly if their masses differ widely.", "An element's sites are numbered in the order in which the structure lists them.", "Wavevectors q are in the reciprocal axes of the conventional cell."], "caution": "Some of these results are doubtful; see the notes after them.", "values": {"conductivity_W_per_m_K": null}, "structure": {"cell": {"a": 11.495, "b": 9.312, "c": 7.135, "beta": 125.66}, "sites": [["Ba", "4a", 0, 0.1204, 0], ["Ba", "4a", 0.2012, 0.3312, 0.6565], ["Ru", "4a", 0.3725, 0.0027, 0.5367], ["O", "4a", 0.3669, 0.0388, 0.7821], ["F", "4a", -0.0027, 0.1537, 0.3674], ["F", "4a", 0.0634, 0.4072, 0.1817], ["F", "4a", 0.1783, 0.09, 0.8711], ["F", "4a", 0.2769, 0.1924, 0.3923], ["F", "4a", 0.3175, 0.4612, 0.0513], ["F", "4a", 0.4708, 0.1799, 0.1883]], "relaxed_in": "r²SCAN", "starting_structure": "a guess, made by putting other elements into another crystal's structure, and relaxing or resizing it with learned potentials"}, "ground_state": {"method": "r²SCAN", "program": "dft", "energy_above_hull_meV_per_atom": 6, "magnetic_order": "none"}, "notes_on_the_results": {"notes": ["The conductivity isn't settled, since the fitted force constants miss the harmonic forces by 5.0%, where the limit is 5%. That is a failure of the fit, which can come of displacing a loosely held atom too far, and isn't a finding about the crystal.", "The solution itself came to 1.63 W/(m K), as a mean over directions. That and the figures below may be far off, and count as no values. The force constants were fitted to the forces in 142 randomly displaced supercells, without the long-range forces of Born charges, for which the crystal's gap in r²SCAN is too narrow.", "By direction, the solution came to 1.62 W/(m K) along a, 1.16 along b and 2.61 along c, and its principal values are 1.11, 1.16 and 2.61. The lowest lies along the normal to b and c.", "The heat capacity is 2.30 MJ/(m³ K). In displacements as large as classical thermal motion's, the cubic forces are 21% of the harmonic ones. The strongest bonds set that figure, which says little of a loosely held atom. Over all the modes, most of which carry little heat, the phonons' widths are on average 4.1% of their frequencies. Four-phonon collisions make 10% of the scattering of those that carry the heat.", "Half of the heat is carried by phonons below 48 cm⁻¹, and nine tenths below 412, in a spectrum that reaches 865 and whose widest gap runs from 540 to 774. Half is carried by free paths of over 7.6 nm, in modes that hold 1.3% of the heat capacity. Half is carried by phonons that are faster than 2.3 km/s, and half by those that live longer than 3.7 ps. These medians follow whichever modes still carry the heat, so more scattering can raise them. Those figures are of the mean over directions. In the worst one, half of the heat is carried by modes that hold 0.33% of the heat capacity, and the carriers' velocities have a median component that way of 1.6 km/s, and their lifetimes a median of 6.1 ps. In the best, those are 2.2%, 2.3 km/s and 1.1 ps.", "By frequency, in steps of 100 cm⁻¹ from zero, the shares of the heat are 68, 8, 4, 10, 5 and 1%, with 4% above 600. By branch, counted from the lowest at each wavevector, the first 6 carry 20, 22, 18, 1, 2 and 1%, and the other 54 together 36%.", "These are the 8 modes with the largest shares of the heat on this mesh of 350 wavevectors, each with its number of equivalent wavevectors, its frequency, speed and lifetime, and their joint share: branch 3 at q = (0, 1/5, 0), ×2, 29 cm⁻¹, 3.7 km/s, 15 ps, 2.4%; branch 3 at q = (0, 0, 1/7), ×2, 41 cm⁻¹, 4.7 km/s, 9.5 ps, 2.4%; branch 3 at q = (1/5, 1/5, −1/7), ×4, 45 cm⁻¹, 4.3 km/s, 6.2 ps, 2.2%; branch 3 at q = (1/5, 0, 0), ×2, 27 cm⁻¹, 3.6 km/s, 15 ps, 2.2%; branch 3 at q = (1/5, 0, −1/7), ×2, 39 cm⁻¹, 4.9 km/s, 8.0 ps, 2.1%; branch 2 at q = (0, 1/5, 0), ×2, 18 cm⁻¹, 2.6 km/s, 26 ps, 2.1%; branch 3 at q = (0, 1/5, 1/7), ×4, 48 cm⁻¹, 4.1 km/s, 5.0 ps, 1.6%; branch 2 at q = (1/5, 1/5, −1/7), ×4, 28 cm⁻¹, 2.5 km/s, 13 ps, 1.6%. The modes nearest Γ also stand for the longer waves that the mesh misses, so their shares, and those of the lowest frequencies, depend on the mesh.", "It would be 10% higher without four-phonon scattering, the same with one isotope of each element, and 2% lower by relaxation times, which treat every collision as resisting the flow. Tunnelling between modes gives 23% of it, or 0.37 W/(m K), which is left out of the shares of the heat above. Our own correction for the longest sound waves, which phono3py's mesh samples poorly, gives 10% of the conductivity. In grains of 100 nm, whose walls scatter every phonon, it is 1.45 W/(m K), or 89% as much. That includes 0.37 W/(m K) of tunnelling, which was calculated again with the walls' scattering added to the modes' widths. Of the heat in those grains, tunnelling aside, half is carried below 55 cm⁻¹ and nine tenths below 419, and the lowest three branches carry 54%. With tunnelling, the conductivity within such a grain is 1.44 W/(m K) along a, 0.98 along b and 2.41 along c. Tunnelling isn't calculated again for the mean values without four-phonon scattering and with one isotope of each element, but is held at 0.37 W/(m K).", "By the fitted force constants, the lowest optical mode at Γ is 58 cm⁻¹, with 88% of its kinetic energy on Ba (74% on Ba2 and 14% on Ba1); and the lowest mode of the waves that double the cell, at q = (1/2, 1/2, 0), is 42 cm⁻¹, with 45% of its kinetic energy on Ba (30% on Ba2 and 15% on Ba1), 29% on Ru and 22% on F. A mode can be low because its atoms are heavy, so these shares needn't show which atom is held most loosely.", "At 300 K its phonons are strongly damped. Heat then also shifts their frequencies, which is left out, and can change the value by a third or more.", "In its harmonic spectrum, by frozen waves, a mode at Γ or on the zone's boundary is too soft, beside the calculation's noise, to be sure of its frequency or that it's real.", "The remaining notes are on the crystal's structure and ground state.", "In r²SCAN, a gap as narrow as this crystal's is often half the real one, or less."]}, "run_times": {"this_property": ["Drawing of randomly displaced supercells: 4 s on 4 vCPUs (AMD EPYC).", "r²SCAN single point, 146 runs: from 17 s (60 atoms, 18 k-points) to 88 s (100 atoms, 18 k-points) on 16 vCPUs, summing to 1.9 h.", "phono3py and FourPhonon, phonon Boltzmann transport with three-phonon scattering and randomly sampled four-phonon processes, after a fit of force constants to given forces (20 atoms, 350 three-phonon q-points): 14 min on 16 vCPUs (AMD EPYC).", "Together these used 33 vCPU-hours."]}}